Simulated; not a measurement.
{"material": "Pm-3m Fe₄N(100) on I-42d CuBSe₂(101)", "family": "metals on semiconductors and insulators", "design": {"substrate": "CuBSe2", "film": "Fe4N", "fit": 1}, "method": "One abrupt interface between two stoichiometric slabs in vacuum, at 0 K, with the film strained to the substrate. Indices are on the axes of each space group's standard setting. Each crystal was relaxed beforehand in r²SCAN+rVV10 in VASP. The learned potential PET-MAD ranked its faces and endings, and with D3 chose the arrangement, and but for magnetic metals and some other magnets set the film's thinning and inner displacements and each slab's far face, which DFT holds as they are. r²SCAN+rVV10 in our DFT code (PAW, 480 eV, dipole correction) relaxed up to 6 Å on each side of the interface, and the same atoms of each slab alone, for up to three pairs of endings. The values are those of the pair with the highest work of separation less the cost of its two cuts, which is the potential's less what the bare slabs gain in DFT. Band edges are those of the unstrained bulk crystals in HSE06, plus any spin–orbit shift from r²SCAN in VASP, lined up by the atoms' potentials in each slab's middle, and followed to the interface along any field there.", "check_against_measurements": {"summary": "The barriers were compared with published measurements on 249 pairs, whatever face was measured and with a pair's two barriers related by its measured gap, and were 0.45 eV off for electrons and 0.53 for holes (root mean square), with the largest misses on wide gaps. Their differences between two substrates under one metal beat predicting none, though for electrons only narrowly without the gaps of over 5 eV, but those between two metals on one substrate didn't: they were 0.44 eV off against 0.38, though 70% of those measured at 0.2 eV or more had the right sign. The works were compared with those of 62 pairs, mostly from liquid drops on ceramics or glass and then raised by 28% (the median by which the solid metals' calculated surface energies exceed their liquids' measured surface tensions), and were 0.76 J/m² too high on average, most of all on nitrides, SiC and diamond, and their differences were worse than predicting none (1.04 against 0.54 J/m²). The dipole is unchecked. Where two metals' barriers were calculated to differ by 0.65 eV or more, the measured difference was typically a third of that, so a ranking of metals is the calculation's, and may not hold in real contacts. The 25 electron barriers that were calculated at 0.6 eV or less, with 1.5 eV or more for holes, were 0.5 eV too low on average. About a fifth of the library was added after this comparison: most of its magnets, ordered alloys and semimetals, every crystal of over 24 atoms, and those with Pr, Nd or a noble gas. Eleven electron barriers with those metals, seven of them Cr's, were then 0.77 eV off, or 0.43 without Cr on BN, which was 2.2 eV too low. Three more were stopped unfinished.", "properties": {"electron barrier": {"bar": "missed, with an error in a change of substrate of 0.63 eV, against a bar of 0.40 and 1.31 for predicting no change", "least_change_taken_as_resolved": "0.65 eV"}, "hole barrier": {"bar": "missed, with an error in a change of substrate of 0.80 eV, against a bar of 0.40 and 1.71 for predicting no change", "least_change_taken_as_resolved": "0.8 eV"}}, "failed": {"a barrier's change between two metals on one substrate": "an error of 0.44 eV, against a bar of 0.40 and 0.38 for predicting no change", "work of separation": "an error in a change of 1.04 J/m², against a bar of 0.45 and 0.54 for predicting no change"}}, "known_limit": "Against measurements of liquid metals on crystals with a gap, this method's works of separation did worse than predicting no change. They are those of ideal, clean faces, and can be many times the measured ones, above all on diamond, SiC and nitrides. Our DFT code often warns that a k-mesh, which is shifted off Γ, lacks the crystal's symmetry. For 107 bulk crystals with that warning, the HSE06 gaps were within 0.1 eV of VASP's. Its effect on the slabs is untested.", "warnings": ["r²SCAN often makes a magnetic metal's moments too large, as it may Fe₄N's.", "Nothing tests how far the two crystals would react in time, or whether this interface could be grown. Other faces, endings or oxygen contents can give very different values."], "caution": "Some of these results are doubtful; see the notes after them.", "substrate": {"formula": "CuBSe2", "space_group": "I-42d", "lattice_lengths_A": [5.273, 5.273, 9.643], "face": "(101)", "cells_in_the_ending": 1, "outer_planes_before_relaxing": "Cu, Se at 0.6 Å, Cu at 1.2 Å, Se at 1.9 Å", "on_the_relaxed_bare_face": "each element's outermost atom lies at a depth of 0.0 Å for Se, 0.3 Å for Cu and 1.9 Å for B", "hse06_gap_eV": 2.34, "r2scan_rvv10_gap_without_spin_orbit_coupling_eV": 1.66, "spin_orbit_coupling_included": true, "bare_ionisation_energy_eV": 5.24, "bare_electron_affinity_eV": 2.9}, "film": {"formula": "Fe4N", "space_group": "Pm-3m", "lattice_lengths_A": [3.789, 3.789, 3.789], "face": "(100)", "cells_in_the_ending": 1, "outer_planes_before_relaxing": "Fe₂, Fe₂N at 1.9 Å", "on_the_relaxed_bare_face": "each element's outermost atom lies at a depth of 0.0 Å for Fe and 2.0 Å for N", "note": "The lattice lengths are the unstrained crystal's, and the bare levels the strained film's.", "bare_work_function_eV": 4.21}, "fit": "4 cells of Fe₄N(100) on 2 of CuBSe₂(101), with [011] along [010], in 58.0 Å² and 144 atoms; the film is strained by +2.5% and −1.6% in the plane and −0.5% along its normal", "values": {"electron_barrier_eV": 1.54, "hole_barrier_eV": 0.81, "work_of_separation_J_per_m2": 2.61, "shortest_distance_across_A": 2.42, "interface_dipole_eV": -0.22}, "standard_errors": {}, "definitions": {"electron_barrier_eV": "The substrate's conduction edge less the Fermi level.", "hole_barrier_eV": "The Fermi level less the substrate's valence edge.", "work_of_separation_J_per_m2": "The energy to part the interface into two relaxed slabs, with the film still strained.", "shortest_distance_across_A": "The shortest distance between an atom of the substrate and one of the film.", "interface_dipole_eV": "How far joining raises the film's levels against the substrate's, from where a common vacuum level puts them."}, "search": ["the learned potential PET-MAD, with D3's dispersion, relaxed 32 placings of 4 pairs of endings, and has a work of separation of 3.52 J/m² for this one", "CuBSe₂ ends, before relaxing and in one cell of its face, in Cu, Se at 0.6 Å, Cu at 1.2 Å, Se at 1.9 Å", "Fe₄N ends, before relaxing and in one cell of its face, in Fe₂, Fe₂N at 1.9 Å", "the potential has no spin, and was given Cr in place of Fe", "in the search, magnetic Fe₄N kept its bulk's structure throughout"], "other_endings": ["in the same DFT with CuBSe₂ ending in Se, B at 0.4 Å, Se at 0.9 Å, B at 1.5 Å, which ranks 0.53 J/m² behind: electron barrier 1.39 eV, hole barrier 0.95 eV, dipole −0.58 eV and work of separation 2.08 J/m², with a bare ionisation energy of 5.74 eV for CuBSe₂ and Fe–B nearest across (its joined cell's furthest atom, of B, moved 2.40 Å; less sure, for a rearranged joined cell and the start of a reaction or of mixing)"], "bonding": "shortest distance across 2.42 Å (Fe–Se, the film's atom first); contacts within 1.17 times their covalent radii and 0.7 Å of both atoms' shortest: Fe–Se 13.8 per nm² at 2.42–2.87 Å, Fe–Cu 27.6 per nm² at 2.46–2.70 Å", "magnetism": ["bulk Fe₄N is ferromagnetic, with 2.7 to 3.1 µB on Fe and 10.9 µB for each formula unit, which came lowest from 6 collinear starts in VASP's r²SCAN before it was relaxed, by 132 meV for each magnetic atom; longer and non-collinear orders weren't tried, and the real crystal's may differ", "in our DFT code's spheres, which differ from VASP's, its magnetic atoms nearest the interface have 2.5 to 3.1 µB on Fe, against 3.0 to 3.1 µB on Fe at the bare face; inside the slab they have 2.5 to 3.1 µB on Fe", "with spins started as in the bulk, the joined cell has 176.3 µB, and its parts 180.9"], "moments_of_the_structures_atoms_bohr_magnetons": [0.0, -0.0, 0.0, -0.0, 0.0, -0.0, -0.0, 0.0, -0.0, -0.0, 0.0, -0.0, -0.0, 0.0, -0.0, -0.0, 0.0, -0.0, -0.0, 0.0, -0.0, -0.0, 0.0, -0.0, 0.0, 0.0, 0.0, 0.0, 0.01, 0.06, 0.02, 0.09, 0.0, -0.0, 0.0, -0.0, 0.0, -0.0, -0.0, 0.0, -0.0, -0.0, 0.0, -0.0, -0.0, 0.0, -0.0, -0.0, 0.0, -0.0, -0.0, 0.0, -0.0, -0.0, 0.0, -0.0, -0.0, 0.0, 0.0, 0.0, 0.0, 0.05, 0.02, 0.1, 2.73, 2.73, 0.06, 3.09, 2.51, 2.52, 2.52, 0.08, 3.12, 2.5, 2.52, 2.52, 0.07, 3.11, 2.43, 2.44, 2.42, 0.05, 3.04, 2.51, 2.73, 2.73, 0.06, 3.09, 2.51, 2.52, 2.52, 0.08, 3.12, 2.5, 2.51, 2.52, 0.07, 3.11, 2.41, 2.42, 2.42, 0.05, 2.98, 2.67, 2.73, 2.73, 0.06, 3.09, 2.51, 2.52, 2.52, 0.08, 3.12, 2.5, 2.52, 2.52, 0.07, 3.11, 2.45, 2.42, 2.41, 0.04, 3.04, 2.69, 2.73, 2.73, 0.06, 3.09, 2.51, 2.52, 2.52, 0.08, 3.12, 2.5, 2.52, 2.52, 0.07, 3.1, 2.45, 2.42, 2.45, 0.04, 3.08, 2.53], "structure": {"cell_A": [[5.273, 0.0, 0.0], [0.0, 10.991, 0.0], [0.0, 0.0, 46.08]], "symbols": "Se B Se B Se Cu Se Cu Se B Se B Se Cu Se Cu Se B Se B Se Cu Se Cu Se B Se B Se Cu Se Cu Se B Se B Se Cu Se Cu Se B Se B Se Cu Se Cu Se B Se B Se Cu Se Cu Se B Se B Se Cu Se Cu Fe Fe N Fe Fe Fe Fe N Fe Fe Fe Fe N Fe Fe Fe Fe N Fe Fe Fe Fe N Fe Fe Fe Fe N Fe Fe Fe Fe N Fe Fe Fe Fe N Fe Fe Fe Fe N Fe Fe Fe Fe N Fe Fe Fe Fe N Fe Fe Fe Fe N Fe Fe Fe Fe N Fe Fe Fe Fe N Fe Fe Fe Fe N Fe Fe Fe Fe N Fe Fe", "substrate_atoms": 64, "positions_from_the_learned_potential_A": [[3.92, 0.52, 6.96], [2.93, 1.99, 7.84], [3.73, 3.81, 7.66], [5.27, 10.91, 8.38], [1.24, 1.63, 8.77], [5.22, 3.47, 9.5], [1.57, 5.07, 10.13], [2.64, 1.29, 10.66], [3.95, 3.1, 11.48], [2.63, 4.66, 11.85], [1.08, 0.86, 12.42], [5.27, 2.55, 13.0], [1.32, 4.12, 13.37], [2.64, 0.44, 14.16], [4.2, 2.13, 14.74], [2.64, 3.82, 15.31], [1.32, 0.13, 16.11], [5.27, 1.7, 16.47], [1.08, 3.39, 17.05], [5.27, 5.08, 17.63], [3.96, 1.16, 17.99], [2.64, 2.97, 18.78], [4.2, 4.69, 19.34], [5.17, 0.8, 20.0], [1.26, 2.61, 20.69], [0.01, 4.24, 21.03], [3.68, 0.38, 21.86], [2.59, 2.17, 22.18], [3.87, 3.76, 22.43], [4.51, 10.54, 24.14], [1.85, 2.14, 24.27], [4.53, 4.93, 24.32], [1.28, 6.02, 6.96], [0.29, 7.49, 7.84], [1.09, 9.31, 7.66], [2.63, 5.41, 8.38], [3.87, 7.13, 8.77], [2.58, 8.97, 9.5], [4.2, 10.56, 10.13], [0.0, 6.79, 10.66], [1.32, 8.59, 11.48], [5.27, 10.15, 11.85], [3.71, 6.36, 12.42], [2.64, 8.05, 13.0], [3.96, 9.62, 13.37], [5.27, 5.93, 14.16], [1.56, 7.62, 14.74], [5.27, 9.31, 15.31], [3.96, 5.62, 16.11], [2.64, 7.2, 16.47], [3.71, 8.89, 17.05], [2.64, 10.58, 17.63], [1.32, 6.65, 17.99], [5.27, 8.46, 18.78], [1.56, 10.18, 19.34], [2.53, 6.3, 20.0], [3.9, 8.1, 20.69], [2.65, 9.73, 21.03], [1.04, 5.88, 21.86], [5.23, 7.66, 22.18], [1.24, 9.24, 22.43], [1.86, 5.04, 24.14], [4.5, 7.64, 24.27], [1.9, 10.41, 24.32], [1.87, 10.43, 39.12], [1.87, 2.19, 39.12], [3.19, 0.82, 39.12], [0.55, 0.82, 37.24], [3.19, 0.82, 37.24], [1.87, 10.43, 35.35], [1.87, 2.19, 35.35], [3.19, 0.82, 35.35], [0.55, 0.82, 33.47], [3.19, 0.82, 33.47], [1.87, 10.43, 31.58], [1.87, 2.19, 31.58], [3.19, 0.82, 31.58], [0.55, 0.82, 29.7], [3.19, 0.82, 29.7], [1.87, 10.43, 27.81], [1.87, 2.19, 27.81], [3.19, 0.82, 27.81], [0.55, 0.82, 25.93], [3.19, 0.82, 25.93], [1.87, 4.94, 39.12], [1.87, 7.68, 39.12], [3.19, 6.31, 39.12], [0.55, 6.31, 37.24], [3.19, 6.31, 37.24], [1.87, 4.94, 35.35], [1.87, 7.68, 35.35], [3.19, 6.31, 35.35], [0.55, 6.31, 33.47], [3.19, 6.31, 33.47], [1.87, 4.94, 31.58], [1.87, 7.68, 31.58], [3.19, 6.31, 31.58], [0.55, 6.31, 29.7], [3.19, 6.31, 29.7], [1.87, 4.94, 27.81], [1.87, 7.68, 27.81], [3.19, 6.31, 27.81], [0.55, 6.31, 25.93], [3.19, 6.31, 25.93], [4.5, 2.19, 39.12], [4.5, 4.94, 39.12], [0.55, 3.56, 39.12], [3.19, 3.56, 37.24], [0.55, 3.56, 37.24], [4.5, 2.19, 35.35], [4.5, 4.94, 35.35], [0.55, 3.56, 35.35], [3.19, 3.56, 33.47], [0.55, 3.56, 33.47], [4.5, 2.19, 31.58], [4.5, 4.94, 31.58], [0.55, 3.56, 31.58], [3.19, 3.56, 29.7], [0.55, 3.56, 29.7], [4.5, 2.19, 27.81], [4.5, 4.94, 27.81], [0.55, 3.56, 27.81], [3.19, 3.56, 25.93], [0.55, 3.56, 25.93], [4.5, 7.68, 39.12], [4.5, 10.43, 39.12], [0.55, 9.06, 39.12], [3.19, 9.06, 37.24], [0.55, 9.06, 37.24], [4.5, 7.68, 35.35], [4.5, 10.43, 35.35], [0.55, 9.06, 35.35], [3.19, 9.06, 33.47], [0.55, 9.06, 33.47], [4.5, 7.68, 31.58], [4.5, 10.43, 31.58], [0.55, 9.06, 31.58], [3.19, 9.06, 29.7], [0.55, 9.06, 29.7], [4.5, 7.68, 27.81], [4.5, 10.43, 27.81], [0.55, 9.06, 27.81], [3.19, 9.06, 25.93], [0.55, 9.06, 25.93]], "relaxed_positions_A": [[3.92, 0.52, 6.96], [2.93, 1.99, 7.84], [3.73, 3.81, 7.66], [5.27, 10.91, 8.38], [1.24, 1.63, 8.77], [5.22, 3.47, 9.5], [1.57, 5.07, 10.13], [2.64, 1.29, 10.66], [3.95, 3.1, 11.48], [2.63, 4.66, 11.85], [1.08, 0.86, 12.42], [5.27, 2.55, 13.0], [1.32, 4.12, 13.37], [2.64, 0.44, 14.16], [4.2, 2.13, 14.74], [2.64, 3.82, 15.31], [1.32, 0.13, 16.11], [5.27, 1.7, 16.47], [1.08, 3.39, 17.05], [5.27, 5.08, 17.63], [3.96, 1.16, 17.99], [2.64, 2.97, 18.78], [4.19, 4.68, 19.35], [5.16, 0.8, 20.02], [1.27, 2.62, 20.66], [-0.01, 4.22, 21.05], [3.65, 0.37, 21.84], [2.55, 2.16, 22.18], [3.93, 3.66, 22.51], [4.04, 10.49, 24.15], [1.6, 2.03, 24.08], [4.04, 5.01, 24.41], [1.28, 6.02, 6.96], [0.29, 7.49, 7.84], [1.09, 9.31, 7.66], [2.63, 5.41, 8.38], [3.87, 7.13, 8.77], [2.58, 8.97, 9.5], [4.2, 10.56, 10.13], [0.0, 6.79, 10.66], [1.32, 8.59, 11.48], [5.27, 10.15, 11.85], [3.71, 6.36, 12.42], [2.64, 8.05, 13.0], [3.96, 9.62, 13.37], [5.27, 5.93, 14.16], [1.56, 7.62, 14.74], [5.27, 9.31, 15.31], [3.96, 5.62, 16.11], [2.64, 7.2, 16.47], [3.71, 8.89, 17.05], [2.64, 10.58, 17.63], [1.32, 6.65, 17.99], [5.27, 8.46, 18.78], [1.55, 10.17, 19.35], [2.53, 6.29, 20.01], [3.9, 8.11, 20.65], [2.63, 9.71, 21.05], [1.02, 5.87, 21.83], [5.18, 7.65, 22.18], [1.29, 9.15, 22.5], [1.44, 5.01, 24.11], [4.2, 7.58, 24.07], [1.34, 10.49, 24.41], [1.79, 10.48, 39.01], [1.79, 2.24, 39.01], [3.11, 0.86, 39.01], [0.47, 0.86, 37.13], [3.11, 0.86, 37.13], [1.79, 10.48, 35.24], [1.79, 2.24, 35.24], [3.11, 0.86, 35.24], [0.47, 0.86, 33.36], [3.11, 0.86, 33.36], [1.79, 10.48, 31.47], [1.79, 2.24, 31.47], [3.11, 0.86, 31.47], [0.32, 0.87, 29.61], [2.96, 0.86, 29.6], [1.49, 10.48, 27.72], [1.5, 2.24, 27.77], [2.82, 0.87, 27.74], [0.04, 0.84, 26.02], [2.84, 0.92, 25.84], [1.79, 4.99, 39.01], [1.79, 7.73, 39.01], [3.11, 6.36, 39.01], [0.47, 6.36, 37.13], [3.11, 6.36, 37.13], [1.79, 4.99, 35.24], [1.79, 7.73, 35.24], [3.11, 6.36, 35.24], [0.47, 6.36, 33.36], [3.11, 6.36, 33.36], [1.79, 4.99, 31.47], [1.79, 7.73, 31.47], [3.11, 6.36, 31.47], [0.33, 6.35, 29.6], [2.96, 6.34, 29.6], [1.48, 4.99, 27.68], [1.53, 7.74, 27.72], [2.83, 6.35, 27.73], [0.18, 6.35, 25.95], [2.6, 6.44, 25.82], [4.43, 2.24, 39.01], [4.43, 4.99, 39.01], [0.47, 3.61, 39.01], [3.11, 3.61, 37.13], [0.47, 3.61, 37.13], [4.43, 2.24, 35.24], [4.43, 4.99, 35.24], [0.47, 3.61, 35.24], [3.11, 3.61, 33.36], [0.47, 3.61, 33.36], [4.43, 2.24, 31.47], [4.43, 4.99, 31.47], [0.47, 3.61, 31.47], [2.96, 3.62, 29.59], [0.33, 3.64, 29.58], [4.15, 2.24, 27.74], [4.12, 4.96, 27.67], [0.18, 3.61, 27.7], [2.74, 3.56, 25.98], [0.29, 3.51, 25.76], [4.43, 7.73, 39.01], [4.43, 10.48, 39.01], [0.47, 9.11, 39.01], [3.11, 9.11, 37.13], [0.47, 9.11, 37.13], [4.43, 7.73, 35.24], [4.43, 10.48, 35.24], [0.47, 9.11, 35.24], [3.11, 9.11, 33.36], [0.47, 9.11, 33.36], [4.43, 7.73, 31.47], [4.43, 10.48, 31.47], [0.47, 9.11, 31.47], [2.97, 9.1, 29.61], [0.36, 9.11, 29.59], [4.15, 7.71, 27.79], [4.13, 10.47, 27.76], [0.19, 9.09, 27.72], [2.78, 9.15, 26.01], [-0.06, 8.97, 25.84]], "largest_force_eV_per_A": 0.06}, "notes_on_the_results": {"warnings": ["The joined cell has rearranged, moving an atom of Cu in CuBSe₂ by 2.1 Å, and another search could end elsewhere."]}, "run_times": ["structure search with the learned potential PET-MAD and D3 (144 atoms): 424 s on 16 vCPUs (AMD EPYC).", "r²SCAN+rVV10 potentials and edges of a bulk crystal in our DFT code (8 atoms): 9 s on 16 vCPUs (AMD EPYC).", "HSE06 band edges of a bulk crystal in our DFT code (8 atoms): 15 s on 16 vCPUs (AMD EPYC).", "r²SCAN+rVV10 relaxation of a slab in our DFT code, 8 runs (64 to 144 atoms): 57 to 4,191 s each on 16 vCPUs (AMD EPYC, Intel Xeon).", "r²SCAN+rVV10 single point of a slab in our DFT code, 2 runs (144 atoms): 696 to 976 s each on 60 vCPUs (AMD EPYC).", "r²SCAN+rVV10 single point of a slab in our DFT code, 3 runs (64 to 80 atoms): 87 to 291 s each on 16 vCPUs (AMD EPYC)."]}